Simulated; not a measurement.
{"formula": "Y2S6O21", "space_group": "P-1", "property": "orbital make-up of the electronic states", "method": {"name": "r²SCAN, with Löwdin's projections of the states", "program": "our DFT code", "known_error": "In our tests on 61 crystals, our DFT code and VASP agreed within 0.05 eV on a centre and 1 point on a share nine times in ten, but another choice of orbitals often changes a share by 10 to 60% of itself, and typically moves a centre by 0.1 eV, or by 0.3 for an early metal's d and 0.7 for a metal's p."}, "notes": ["Our DFT code projects the states on free atoms' orbitals, made orthogonal by Löwdin's method, and our own script averages over energy, so counts and shares are approximate.", "A shell's centre is the mean energy of the middle 80% of its filled states, over all its element's atoms, and its marks are the means around their 10% and 90% points. Its count includes its share of the bonds, so a formally empty shell has one too.", "Energies are from the valence-band top, and states are counted down to −12 eV. A shell may have gaps between its marks, so its centre is a mean and needn't be a level. Weight in a distant band can pull a mark far out, and the centre too.", "The shares of the highest filled and the lowest empty state are means over any states that are degenerate with them. Those within 0.3 eV can differ, since a flatter band nearby can outweigh that state.", "The rest of the states lies in shells that aren't named, such as most elements' outer s, or in no orbital, as between the atoms. Most metals' empty p shells aren't projected on, so their neighbours' counts and shares take in part of that weight.", "The d shell of Y is wide enough to take in part of the neighbours' states, so its weight in the filled states can be too high.", "The remaining notes are on the crystal's structure and ground state.", "The gap in r²SCAN is typically 20 to 30% too narrow, by our tests."], "caution": "Some of these results are doubtful; see the notes after them.", "structure": {"cell": {"a": 6.557, "b": 10.045, "c": 11.515, "alpha": 90.4, "beta": 95.43, "gamma": 93.85}, "sites": [["Y", "2i", 0.0805, 0.0918, 0.2598], ["Y", "2i", 0.3284, 0.413, 0.7191], ["S", "2i", 0.0706, 0.8093, 0.4489], ["S", "2i", 0.1485, 0.4413, 0.2368], ["S", "2i", 0.1817, 0.1634, 0.9309], ["S", "2i", 0.1921, 0.6647, 0.9096], ["S", "2i", 0.4353, 0.07, 0.7695], ["S", "2i", 0.4529, 0.7003, 0.5371], ["O", "2i", -0.0094, 0.9186, 0.1263], ["O", "2i", 0.0045, 0.5073, 0.6948], ["O", "2i", 0.0399, 0.422, 0.1073], ["O", "2i", 0.0246, 0.8135, 0.569], ["O", "2i", 0.09, 0.2549, 0.6305], ["O", "2i", 0.1488, 0.9364, 0.4058], ["O", "2i", 0.1683, 0.7778, 0.8316], ["O", "2i", 0.1928, 0.1653, 0.0556], ["O", "2i", 0.2101, 0.3104, 0.2735], ["O", "2i", 0.2106, 0.2938, 0.8789], ["O", "2i", 0.2169, 0.6957, 0.0305], ["O", "2i", 0.2512, 0.0065, 0.7081], ["O", "2i", 0.2477, 0.709, 0.4423], ["O", "2i", 0.3233, 0.534, 0.2261], ["O", "2i", 0.3306, 0.5711, 0.8693], ["O", "2i", 0.3853, 0.0852, 0.9053], ["O", "2i", 0.3759, 0.6227, 0.6312], ["O", "2i", 0.3931, 0.0126, 0.2189], ["O", "2i", 0.4237, 0.3757, 0.5342], ["O", "2i", 0.4687, 0.1666, 0.4331], ["O", "2i", 0.4864, 0.2043, 0.7316]], "relaxed_in": "r²SCAN", "starting_structure": "a guess, made by putting other elements into another crystal's structure, and relaxing or resizing it with learned potentials"}, "values": {"filled_shells": {"Y 4d": {"electrons_per_atom": 1.1, "centre_eV": -4.71, "lower_mark_eV": -8.0, "upper_mark_eV": -1.2}, "S 3p": {"electrons_per_atom": 1.3, "centre_eV": -6.41, "lower_mark_eV": -10.5, "upper_mark_eV": -3.2}, "O 2p": {"electrons_per_atom": 4.8, "centre_eV": -2.98, "lower_mark_eV": -7.1, "upper_mark_eV": -0.6}}, "shares_within_0.3_eV_of_the_valence_band_top_percent": {"O 2p": 98, "Y 4d": 1, "the rest": 1}, "shares_within_0.3_eV_of_the_conduction_band_bottom_percent": {"Y 4d": 72, "S 3p": 11, "O 2p": 8, "the rest": 10}, "shares_of_the_highest_filled_state_percent": {"O 2p": 99, "the rest": 1}, "shares_of_the_lowest_empty_state_percent": {"Y 4d": 68, "S 3p": 13, "O 2p": 8, "the rest": 11}}, "ground_state": {"method": "r²SCAN", "program": "our DFT code", "energy_above_hull_meV_per_atom": 0, "magnetic_order": "none"}, "notes_on_the_results": {"notes": ["What a shell has below the lowest energy that is counted, as in the 2s bands of N, O and F, is left out, so its count can be short. That limit may run through a band here, so the marks and centres of S 3p may depend on it."]}, "run_times": {"this_property": ["Our DFT code, r²SCAN single point with density of states (58 atoms, 36 k-points, 270-point k-mesh for the density of states): 2.5 min on 16 vCPUs (AMD EPYC)."]}}